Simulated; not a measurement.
{"material": "I4/mmm TiH₂(101) on Cmce Ba₂PdF₆(111)", "family": "metals on semiconductors and insulators", "design": {"substrate": "Ba2PdF6", "film": "TiH2", "fit": 1}, "method": "One abrupt interface between two stoichiometric slabs in vacuum, at 0 K, with the film strained to the substrate. Indices are on the axes of each space group's standard setting. Each crystal was relaxed beforehand in r²SCAN+rVV10 in VASP. The learned potential PET-MAD ranked its faces and endings, and with D3 chose the arrangement, and but for magnetic metals and some other magnets set the film's thinning and inner displacements and each slab's far face, which DFT holds as they are. r²SCAN+rVV10 in our DFT code (PAW, 480 eV, dipole correction) relaxed up to 6 Å on each side of the interface, and the same atoms of each slab alone, for up to three pairs of endings. The values are those of the pair with the highest work of separation less the cost of its two cuts, which is the potential's less what the bare slabs gain in DFT. Band edges are those of the unstrained bulk crystals in HSE06, plus any spin–orbit shift from r²SCAN in VASP, lined up by the atoms' potentials in each slab's middle, and followed to the interface along any field there.", "check_against_measurements": {"summary": "The barriers were compared with published measurements on 249 pairs, whatever face was measured and with a pair's two barriers related by its measured gap, and were 0.45 eV off for electrons and 0.53 for holes (root mean square), with the largest misses on wide gaps. Their differences between two substrates under one metal beat predicting none, though for electrons only narrowly without the gaps of over 5 eV, but those between two metals on one substrate didn't: they were 0.44 eV off against 0.38, though 70% of those measured at 0.2 eV or more had the right sign. The works were compared with those of 62 pairs, mostly from liquid drops on ceramics or glass and then raised by 28% (the median by which the solid metals' calculated surface energies exceed their liquids' measured surface tensions), and were 0.76 J/m² too high on average, most of all on nitrides, SiC and diamond, and their differences were worse than predicting none (1.04 against 0.54 J/m²). The dipole is unchecked. Where two metals' barriers were calculated to differ by 0.65 eV or more, the measured difference was typically a third of that, so a ranking of metals is the calculation's, and may not hold in real contacts. The 25 electron barriers that were calculated at 0.6 eV or less, with 1.5 eV or more for holes, were 0.5 eV too low on average. About a fifth of the library was added after this comparison: most of its magnets, ordered alloys and semimetals, every crystal of over 24 atoms, and those with Pr, Nd or a noble gas. Eleven electron barriers with those metals, seven of them Cr's, were then 0.77 eV off, or 0.43 without Cr on BN, which was 2.2 eV too low. Three more were stopped unfinished.", "properties": {"electron barrier": {"bar": "missed, with an error in a change of substrate of 0.63 eV, against a bar of 0.40 and 1.31 for predicting no change", "least_change_taken_as_resolved": "0.65 eV"}, "hole barrier": {"bar": "missed, with an error in a change of substrate of 0.80 eV, against a bar of 0.40 and 1.71 for predicting no change", "least_change_taken_as_resolved": "0.8 eV"}}, "failed": {"a barrier's change between two metals on one substrate": "an error of 0.44 eV, against a bar of 0.40 and 0.38 for predicting no change", "work of separation": "an error in a change of 1.04 J/m², against a bar of 0.45 and 0.54 for predicting no change"}}, "warnings": ["Nothing tests whether the two crystals would react, or whether this interface could be grown. Other faces, endings or oxygen contents can give very different values."], "caution": "Some of these results are doubtful; see the notes after them.", "substrate": {"formula": "Ba2PdF6", "space_group": "Cmce", "lattice_lengths_A": [17.05, 6.141, 6.14], "face": "(111)", "cells_in_the_ending": 1, "outer_planes_before_relaxing": "F, Ba at 0.4 Å, BaF at 1.6 Å, F₂ at 2.1 Å", "hse06_gap_eV": 4.02, "r2scan_rvv10_gap_without_spin_orbit_coupling_eV": 2.19, "spin_orbit_coupling_included": true, "bare_ionisation_energy_eV": 5.38, "bare_electron_affinity_eV": 1.36}, "film": {"formula": "TiH2", "space_group": "I4/mmm", "lattice_lengths_A": [3.194, 3.194, 4.168], "face": "(101)", "cells_in_the_ending": 1, "outer_planes_before_relaxing": "H, Ti at 0.6 Å, H at 1.3 Å, H at 2.5 Å", "note": "The lattice lengths are the unstrained crystal's, and the bare levels the strained film's.", "bare_work_function_eV": 4.11}, "fit": "9 cells of TiH₂(101) on 1 of Ba₂PdF₆(111), with [1-5-1] along [01-1], in 76.4 Å² and 198 atoms; the film is strained by +3.3% and −2.0% in the plane and −0.8% along its normal", "values": {"electron_barrier_eV": 1.37, "hole_barrier_eV": 2.66, "work_of_separation_J_per_m2": 0.87, "shortest_distance_across_A": 1.87, "interface_dipole_eV": 1.38}, "standard_errors": {}, "definitions": {"electron_barrier_eV": "The substrate's conduction edge less the Fermi level.", "hole_barrier_eV": "The Fermi level less the substrate's valence edge.", "work_of_separation_J_per_m2": "The energy to part the interface into two relaxed slabs, with the film still strained.", "shortest_distance_across_A": "The shortest distance between an atom of the substrate and one of the film.", "interface_dipole_eV": "How far joining raises the film's levels against the substrate's, from where a common vacuum level puts them."}, "search": ["the learned potential PET-MAD, with D3's dispersion, relaxed 32 placings, and has a work of separation of 0.96 J/m² for this one", "Ba₂PdF₆ ends, before relaxing and in one cell of its face, in F, Ba at 0.4 Å, BaF at 1.6 Å, F₂ at 2.1 Å", "TiH₂ ends, before relaxing and in one cell of its face, in H, Ti at 0.6 Å, H at 1.3 Å, H at 2.5 Å"], "other_endings": [], "bonding": "shortest distance across 1.87 Å (Ti–F, the film's atom first); contacts within 1.17 times their covalent radii and 0.7 Å of both atoms' shortest: Ti–F 3.9 per nm² at 1.87–1.90 Å, H–Ba 1.3 per nm² at 2.83 Å", "structure": {"cell_A": [[8.684, 0.0, 0.0], [2.171, 8.797, 0.0], [0.0, 0.0, 48.0]], "symbols": "F Ba F Ba F F F F Pd Pd F F F F F Ba Ba F F Ba Ba F F F F F Pd Pd F F F F F Ba Ba F F Ba Ba F F F F F Pd Pd F F F F F Ba Ba F F Ba Ba F F F F F Pd Pd F F F F F Ba Ba F F Ba Ba F F F F F Pd Pd F F F F Ba F Ba F H Ti H H Ti H H Ti H H Ti H H Ti H H Ti H H Ti H H Ti H H Ti H H Ti H H Ti H H Ti H H Ti H H Ti H H Ti H H Ti H H Ti H H Ti H H Ti H H Ti H H Ti H H Ti H H Ti H H Ti H H Ti H H Ti H H Ti H H Ti H H Ti H H Ti H H Ti H H Ti H H Ti H H Ti H H Ti H H Ti H", "substrate_atoms": 90, "positions_from_the_learned_potential_A": [[8.63, 0.27, 7.38], [7.52, 2.33, 8.08], [8.84, 2.38, 10.21], [10.24, 7.18, 9.0], [6.55, 0.36, 9.24], [8.73, 4.76, 8.48], [3.13, 2.82, 9.95], [5.94, 3.01, 10.01], [4.42, 4.26, 10.31], [8.86, 4.38, 10.47], [2.95, 5.58, 10.56], [5.71, 5.68, 10.65], [9.12, 4.03, 12.34], [6.43, 8.58, 11.56], [2.21, 8.42, 11.23], [2.16, 1.2, 11.77], [6.43, 1.03, 11.77], [8.8, 6.31, 10.99], [4.34, 2.24, 12.85], [2.17, 6.36, 13.07], [6.5, 6.44, 13.0], [4.3, 7.89, 13.43], [8.7, 7.83, 13.51], [4.35, 4.93, 13.56], [7.29, 1.86, 14.21], [1.39, 1.85, 14.21], [8.69, 3.21, 14.56], [4.34, 3.21, 14.56], [7.29, 4.58, 14.9], [1.39, 4.57, 14.91], [4.35, 1.51, 15.56], [2.2, 7.35, 15.59], [6.49, 7.34, 15.63], [6.52, 0.03, 15.99], [2.17, 0.03, 15.99], [4.35, 4.23, 16.25], [8.68, 1.13, 17.07], [6.52, 5.33, 17.34], [2.17, 5.33, 17.34], [8.71, 6.82, 17.69], [4.32, 6.8, 17.74], [8.68, 3.85, 17.76], [2.95, 0.78, 18.42], [5.74, 0.78, 18.42], [4.34, 2.14, 18.77], [8.69, 2.14, 18.77], [2.95, 3.5, 19.11], [5.74, 3.5, 19.11], [8.69, 0.44, 19.77], [6.54, 6.28, 19.79], [2.15, 6.27, 19.84], [4.34, 7.76, 20.19], [8.69, 7.76, 20.19], [8.69, 3.16, 20.46], [4.34, 0.05, 21.28], [2.17, 4.26, 21.54], [6.51, 4.26, 21.54], [4.37, 5.74, 21.9], [8.66, 5.73, 21.94], [4.34, 2.78, 21.97], [9.46, 8.51, 22.62], [3.56, 8.51, 22.63], [8.68, 1.07, 22.97], [4.34, 1.07, 22.97], [7.29, 2.43, 23.32], [1.39, 2.43, 23.32], [6.5, 8.17, 23.99], [2.21, 5.33, 23.97], [6.51, 5.17, 24.05], [8.62, 6.71, 24.34], [4.39, 6.72, 24.51], [4.4, 2.08, 24.66], [2.0, 6.97, 26.27], [6.49, 3.12, 25.74], [2.32, 3.32, 25.6], [8.65, 4.66, 26.02], [4.47, 4.64, 25.96], [8.83, 2.13, 27.09], [6.92, 6.89, 26.68], [6.55, 0.19, 26.84], [4.41, 0.07, 27.03], [8.7, 0.14, 26.71], [2.22, 0.08, 26.86], [4.14, 2.02, 27.49], [10.03, 6.98, 30.26], [2.07, 4.23, 28.0], [9.05, 6.08, 28.12], [8.56, 1.0, 30.23], [1.94, 1.96, 28.98], [9.15, 4.0, 30.17], [4.42, 3.0, 40.62], [3.84, 4.66, 39.83], [4.92, 1.46, 39.26], [3.81, 4.72, 37.99], [4.9, 1.53, 37.35], [4.29, 3.21, 36.74], [4.86, 1.61, 35.47], [4.24, 3.31, 34.91], [3.64, 4.98, 34.25], [4.2, 3.34, 33.03], [6.0, 3.07, 32.46], [4.69, 1.78, 31.66], [3.7, 0.07, 40.62], [3.12, 1.72, 39.83], [6.37, 7.32, 39.26], [3.09, 1.79, 37.99], [6.34, 7.39, 37.35], [3.57, 0.28, 36.74], [6.31, 7.47, 35.47], [3.51, 0.36, 34.91], [2.91, 2.05, 34.31], [3.48, 0.41, 33.04], [5.28, 0.14, 32.47], [6.17, 7.65, 31.67], [1.28, 2.03, 40.62], [9.39, 3.68, 39.83], [1.79, 0.48, 39.26], [9.36, 3.74, 37.99], [1.76, 0.55, 37.35], [1.16, 2.24, 36.74], [1.68, 0.65, 35.46], [1.07, 2.34, 34.81], [9.17, 4.01, 34.12], [1.03, 2.37, 32.84], [2.9, 2.09, 32.5], [1.82, 0.81, 31.6], [5.14, 5.94, 40.62], [4.56, 7.59, 39.83], [5.65, 4.39, 39.26], [4.54, 7.65, 37.99], [5.62, 4.46, 37.35], [5.02, 6.15, 36.74], [5.59, 4.54, 35.47], [4.96, 6.23, 34.9], [4.36, 7.92, 34.27], [4.92, 6.26, 33.02], [6.73, 6.01, 32.47], [5.44, 4.72, 31.66], [2.73, 7.89, 40.62], [8.66, 0.75, 39.83], [3.23, 6.35, 39.26], [8.64, 0.81, 37.99], [3.21, 6.41, 37.35], [2.61, 8.1, 36.74], [3.13, 6.51, 35.45], [2.53, 8.2, 34.81], [8.45, 1.08, 34.14], [2.5, 8.24, 32.84], [4.36, 7.95, 32.44], [3.21, 6.66, 31.63], [6.83, 1.05, 40.62], [6.25, 2.7, 39.83], [9.51, 8.3, 39.26], [6.22, 2.77, 37.99], [9.48, 8.37, 37.35], [6.71, 1.26, 36.74], [9.43, 8.44, 35.46], [6.68, 1.33, 34.86], [6.05, 3.02, 34.29], [6.63, 1.38, 32.96], [8.4, 1.1, 32.1], [9.1, 8.66, 31.64], [2.01, 4.96, 40.62], [10.11, 6.61, 39.83], [2.51, 3.41, 39.26], [10.08, 6.68, 37.99], [2.48, 3.48, 37.35], [1.88, 5.17, 36.74], [2.41, 3.58, 35.46], [1.81, 5.27, 34.8], [9.91, 6.94, 34.15], [1.76, 5.29, 32.82], [3.62, 5.0, 32.42], [2.48, 3.66, 31.55], [8.28, 6.91, 40.62], [7.7, 8.57, 39.83], [8.78, 5.37, 39.26], [7.67, 8.63, 37.99], [8.76, 5.44, 37.35], [8.15, 7.12, 36.74], [8.71, 5.51, 35.46], [8.13, 7.19, 34.86], [5.33, 0.09, 34.3], [8.08, 7.24, 32.97], [9.86, 6.98, 32.14], [8.39, 5.75, 31.61], [7.56, 3.98, 40.62], [6.98, 5.63, 39.83], [8.06, 2.44, 39.26], [6.95, 5.7, 37.99], [8.03, 2.5, 37.35], [7.43, 4.19, 36.74], [7.98, 2.58, 35.46], [7.4, 4.26, 34.86], [6.78, 5.95, 34.29], [7.36, 4.31, 32.95], [9.12, 4.03, 32.08], [7.66, 2.79, 31.63]], "relaxed_positions_A": [[8.63, 0.27, 7.38], [7.52, 2.33, 8.08], [8.84, 2.38, 10.21], [10.24, 7.18, 9.0], [6.55, 0.36, 9.24], [8.73, 4.76, 8.48], [3.13, 2.82, 9.95], [5.94, 3.01, 10.01], [4.42, 4.26, 10.31], [8.86, 4.38, 10.47], [2.95, 5.58, 10.56], [5.71, 5.68, 10.65], [9.12, 4.03, 12.34], [6.43, 8.58, 11.56], [2.21, 8.42, 11.23], [2.16, 1.2, 11.77], [6.43, 1.03, 11.77], [8.8, 6.31, 10.99], [4.34, 2.24, 12.85], [2.17, 6.36, 13.07], [6.5, 6.44, 13.0], [4.3, 7.89, 13.43], [8.7, 7.83, 13.51], [4.35, 4.93, 13.56], [7.29, 1.86, 14.21], [1.39, 1.85, 14.21], [8.69, 3.21, 14.56], [4.34, 3.21, 14.56], [7.29, 4.58, 14.9], [1.39, 4.57, 14.91], [4.35, 1.51, 15.56], [2.2, 7.35, 15.59], [6.49, 7.34, 15.63], [6.52, 0.03, 15.99], [2.17, 0.03, 15.99], [4.35, 4.23, 16.25], [8.68, 1.13, 17.07], [6.52, 5.33, 17.34], [2.17, 5.33, 17.34], [8.71, 6.82, 17.69], [4.32, 6.8, 17.74], [8.68, 3.85, 17.76], [2.95, 0.78, 18.42], [5.74, 0.78, 18.42], [4.34, 2.14, 18.77], [8.69, 2.14, 18.77], [2.95, 3.5, 19.11], [5.74, 3.5, 19.11], [8.69, 0.44, 19.77], [6.54, 6.28, 19.79], [2.15, 6.27, 19.84], [4.34, 7.76, 20.19], [8.69, 7.76, 20.19], [8.69, 3.16, 20.46], [4.34, 0.05, 21.28], [2.17, 4.26, 21.54], [6.51, 4.26, 21.54], [4.37, 5.74, 21.9], [8.66, 5.73, 21.94], [4.34, 2.78, 21.97], [9.46, 8.51, 22.62], [3.56, 8.51, 22.63], [8.68, 1.07, 22.97], [4.34, 1.07, 22.97], [7.29, 2.43, 23.32], [1.39, 2.43, 23.32], [6.49, 8.16, 23.95], [2.23, 5.31, 23.93], [6.5, 5.15, 24.03], [8.62, 6.7, 24.37], [4.4, 6.72, 24.6], [4.4, 2.08, 24.64], [1.99, 6.86, 26.2], [6.51, 3.08, 25.81], [2.32, 3.35, 25.62], [8.66, 4.63, 25.99], [4.5, 4.62, 25.99], [8.89, 2.13, 27.01], [6.96, 6.82, 26.61], [6.54, 0.21, 26.57], [4.42, 0.04, 26.93], [8.72, 0.1, 26.57], [2.22, 0.02, 26.83], [4.1, 2.05, 27.41], [10.06, 6.97, 30.26], [2.07, 4.2, 28.03], [9.07, 6.07, 28.1], [8.54, 1.01, 30.24], [1.95, 1.87, 28.91], [9.13, 3.98, 30.17], [4.45, 2.93, 40.65], [3.87, 4.58, 39.87], [4.96, 1.38, 39.29], [3.84, 4.65, 38.02], [4.93, 1.45, 37.38], [4.33, 3.14, 36.78], [4.87, 1.59, 35.51], [4.24, 3.3, 34.93], [3.63, 4.97, 34.27], [4.18, 3.39, 33.01], [5.96, 3.11, 32.45], [4.66, 1.84, 31.61], [3.73, -0.0, 40.65], [3.15, 1.65, 39.87], [6.4, 7.25, 39.29], [3.12, 1.71, 38.02], [6.38, 7.32, 37.38], [3.6, 0.21, 36.78], [6.32, 7.45, 35.51], [3.52, 0.35, 34.93], [2.9, 2.04, 34.31], [3.47, 0.47, 33.02], [5.24, 0.18, 32.44], [6.13, 7.7, 31.61], [1.32, 1.95, 40.65], [9.42, 3.6, 39.87], [1.82, 0.41, 39.29], [9.39, 3.67, 38.02], [1.79, 0.47, 37.38], [1.19, 2.16, 36.78], [1.69, 0.61, 35.5], [1.08, 2.3, 34.84], [9.17, 3.97, 34.14], [1.0, 2.39, 32.82], [2.86, 2.16, 32.49], [1.85, 0.85, 31.55], [5.18, 5.86, 40.65], [4.6, 7.51, 39.87], [5.68, 4.32, 39.29], [4.57, 7.58, 38.02], [5.65, 4.38, 37.38], [5.05, 6.07, 36.78], [5.6, 4.52, 35.51], [4.97, 6.22, 34.93], [4.36, 7.9, 34.29], [4.91, 6.31, 33.01], [6.7, 6.05, 32.45], [5.41, 4.77, 31.61], [2.76, 7.82, 40.65], [8.7, 0.67, 39.87], [3.27, 6.27, 39.29], [8.67, 0.74, 38.02], [3.24, 6.34, 37.38], [2.64, 8.03, 36.78], [3.14, 6.47, 35.49], [2.54, 8.16, 34.84], [8.45, 1.04, 34.15], [2.47, 8.26, 32.82], [4.34, 8.01, 32.46], [3.26, 6.71, 31.59], [6.86, 0.97, 40.65], [6.28, 2.63, 39.87], [9.54, 8.23, 39.29], [6.26, 2.69, 38.02], [9.51, 8.29, 37.38], [6.74, 1.18, 36.78], [9.44, 8.42, 35.48], [6.68, 1.31, 34.88], [6.06, 3.01, 34.28], [6.59, 1.41, 32.96], [8.35, 1.14, 32.1], [9.05, 8.7, 31.59], [2.04, 4.88, 40.65], [10.14, 6.54, 39.87], [2.54, 3.34, 39.29], [10.12, 6.6, 38.02], [2.52, 3.41, 37.38], [1.92, 5.09, 36.78], [2.41, 3.54, 35.5], [1.82, 5.22, 34.82], [9.91, 6.9, 34.15], [1.73, 5.31, 32.79], [3.6, 5.08, 32.43], [2.5, 3.72, 31.51], [8.31, 6.84, 40.65], [7.73, 8.49, 39.87], [8.82, 5.29, 39.29], [7.7, 8.56, 38.02], [8.79, 5.36, 37.38], [8.19, 7.05, 36.78], [8.72, 5.49, 35.48], [8.13, 7.18, 34.88], [5.34, 0.08, 34.28], [8.05, 7.28, 32.96], [9.8, 7.0, 32.12], [8.34, 5.79, 31.56], [7.59, 3.91, 40.65], [7.01, 5.56, 39.87], [8.09, 2.36, 39.29], [6.98, 5.62, 38.02], [8.06, 2.43, 37.38], [7.46, 4.12, 36.78], [7.99, 2.56, 35.48], [7.41, 4.25, 34.88], [6.79, 5.94, 34.28], [7.33, 4.34, 32.94], [9.07, 4.04, 32.06], [7.6, 2.82, 31.58]], "largest_force_eV_per_A": 0.055}, "notes_on_the_results": {"known_limit": "An outer plane is only partly filled on Ba₂PdF₆(111) (which keeps F of a plane of F₃). Such a face's bare levels may be far from a real surface's, and so may the line-up where the crystals hardly bond. The crystals have begun to react or mix, which the values include, where atoms have lost at least half of their shortest bonds to their own crystal and are bonded to the other: 2 F of Ba₂PdF₆ (from Pd to Ti). Against measurements of liquid metals on crystals with a gap, this method's works of separation did worse than predicting no change. They are those of ideal, clean faces, and can be many times the measured ones, above all on diamond, SiC and nitrides. Our DFT code often warns that a k-mesh, which is shifted off Γ, lacks the crystal's symmetry. For 107 bulk crystals with that warning, the HSE06 gaps were within 0.1 eV of VASP's. Its effect on the slabs is untested.", "warnings": ["The joined cell has rearranged, moving an atom of F in Ba₂PdF₆ by 2.2 Å, and another search could end elsewhere.", "Alone, the slab of Ba₂PdF₆ has rearranged, moving an atom of F by 2.3 Å. Its bare levels are that slab's, and the work is measured against it."]}, "run_times": ["structure search with the learned potential PET-MAD and D3 (198 atoms): 914 s on 16 vCPUs (Intel Xeon).", "r²SCAN+rVV10 potentials and edges of a bulk crystal in our DFT code (18 atoms): 8 s on 16 vCPUs (AMD EPYC).", "HSE06 band edges of a bulk crystal in our DFT code (18 atoms): 13 s on 16 vCPUs (AMD EPYC).", "r²SCAN+rVV10 relaxation of a slab in our DFT code, 3 runs (90 to 198 atoms): 61 to 610 s each on 16 vCPUs (AMD EPYC, Intel Xeon).", "r²SCAN+rVV10 single point of a slab in our DFT code, 3 runs (90 to 198 atoms): 34 to 544 s each on 16 vCPUs (AMD EPYC, Intel Xeon)."]}